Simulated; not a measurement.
{"reaction": "CrO2Cl2 + SiH4 → CrH(O)(SiH3O)Cl2", "what": "Addition in the gas: the Si–H bond of SiH4 adds across Cr=O, with H going to Cr.", "about": "One reaction of two uncharged molecules in the gas. The first is a precursor for atomic layer or chemical vapour deposition, a fragment of one or the product of its earlier exchanges, and the other a co-reactant, etchant, by-product or radical that it may meet. Such reactions run where doses overlap, and are only analogues of those on a surface. The reaction was listed by rule, so the same pair may react faster in another way, and its molecules may never have been made. Each is taken as a monomer, though some, such as BH3 and many of Al's, dimerise. Formulas show which atoms are joined, and no multiple bonds.", "method": {"program": "PySCF 2.15.1, in Gaussian basis sets with density fitting. Elements beyond Kr have scalar-relativistic core potentials, and lighter ones no relativity.", "search": "The learned potential OrbMol-v2 searched each molecule's shapes, conformers and spins. It sought the path from random guesses with the bonds half made, and by drawing the free molecules together, and followed each saddle down on both sides. Isomers of one complex are taken to interconvert freely.", "structures": "The lowest few forms of each molecule and the lowest path's saddles were relaxed in ωB97X-D3(BJ), in def2-TZVP with def2-SVP on C and H. So were that path's intermediates, and the reactants' complex and the deepest one where the potential binds them by over 34 kJ/mol, in one whole spin. That functional also gave the harmonic vibrations (by finite differences), the dipoles, the Mayer bond orders and the Hirshfeld charges, whose free atoms are spherical, spin-restricted Hartree–Fock ones."}, "no_result": "No minimum was found in which CrH(O)(SiH3O)Cl2 stays as it's written. In ωB97X-D3(BJ) the lowest of its 2 starts relaxed to a form in which a new H–O bond has formed. So no path was sought.", "run_times": ["search over shapes, conformers and spins, with the learned potential OrbMol-v2, 3 runs (5 to 10 atoms): 13 to 52 s each on 4 vCPUs (AMD EPYC, Intel Xeon).", "ωB97X-D3(BJ) relaxations and vibrations, and single points in four functionals, in PySCF, 3 runs (5 to 10 atoms): 191 to 1,545 s each on 8 vCPUs (AMD EPYC, Intel Xeon).", "ωB97X-D3(BJ) relaxations and vibrations, and single points in four functionals, in PySCF (5 atoms): 24 s on 4 vCPUs (AMD EPYC)."]}